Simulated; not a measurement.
{"formula": "BaAgB3S6", "space_group": "Cc", "property": "elastic stiffness", "method": {"name": "r²SCAN, from the stresses under strains of about 1% with the atoms relaxed, at 0 K", "program": "dft", "known_error": "In our tests of r²SCAN on semiconductors and insulators without moments, the bulk modulus was typically 6% from the measured one (167 crystals), and the shear modulus 4%, mostly too high (57)."}, "notes": ["The constants are the independent ones, in Voigt's notation, with x along a and y in the plane of a and b.", "The first three moduli are a polycrystal's, as Hill's means of Reuss's and Voigt's bounds, and they give the sound speeds and the Debye temperature. The hydrostatic bulk modulus is a single crystal's, in the limit of zero pressure. The minimum conductivity is Cahill's estimate of what vibrations alone would carry in the same solid fully disordered, at high temperature, and isn't the crystal's.", "An elastically stable crystal can still have unstable vibrations.", "The remaining notes are on the crystal's structure and ground state.", "r²SCAN puts Cu's and Ag's filled d levels too high, so such a compound's gap is typically 0.6 to 1.1 eV too narrow, and can close."], "caution": "Some of these results are doubtful; see the notes after them.", "values": {"bulk_modulus_GPa": 26.4, "shear_modulus_GPa": 9.7, "young_modulus_GPa": 25.8, "poisson_ratio": 0.34, "elastically_stable": true, "elastic_constants_GPa": {"C11": 64.6, "C12": 29.3, "C13": 19.5, "C22": 68.6, "C23": 17.3, "C33": 21.2, "C44": 5.8, "C55": 5.9, "C66": 18.5, "C15": 7.4, "C25": 1.8, "C35": -0.4, "C46": 2.5}, "density_g_per_cm3": 3.11, "hydrostatic_bulk_modulus_GPa": 20.9, "bulk_modulus_bounds_GPa": [20.9, 31.8], "shear_modulus_bounds_GPa": [7.4, 11.9], "universal_anisotropy_index": 3.6, "bulk_over_shear_modulus": 2.73, "young_moduli_along_x_y_z_GPa": [34.3, 50.6, 12.9], "linear_compressibilities_along_x_y_z_per_TPa": [0.59, 3.18, 44.1], "longitudinal_sound_speed_km_per_s": 3.55, "transverse_sound_speed_km_per_s": 1.76, "mean_sound_speed_km_per_s": 1.98, "debye_temperature_K": 208, "minimum_lattice_thermal_conductivity_W_per_m_K": 0.49}, "structure": {"cell": {"a": 15.335, "b": 8.971, "c": 8.278, "beta": 118.25}, "sites": [["Ag", "4a", 0, 0.1153, 0], ["Ba", "4a", 0.1608, 0.372, 0.4633], ["B", "4a", 0.2026, 0.0449, 0.8953], ["B", "4a", 0.3294, 0.3174, 0.9184], ["B", "4a", 0.4194, 0.0085, 0.9891], ["S", "4a", 0.0244, 0.3953, 0.0317], ["S", "4a", 0.089, 0.0365, 0.3587], ["S", "4a", 0.2093, 0.2479, 0.8814], ["S", "4a", 0.3029, 0.0832, 0.4341], ["S", "4a", 0.3263, 0.4912, 0.3588], ["S", "4a", 0.4422, 0.2083, 0.9982]], "relaxed_in": "r²SCAN", "starting_structure": "a guess, made by putting other elements into another crystal's structure, and relaxing or resizing it with learned potentials"}, "ground_state": {"method": "r²SCAN", "program": "dft", "energy_above_hull_meV_per_atom": 0, "magnetic_order": "none"}, "notes_on_the_results": {"notes": ["The crystal is so anisotropic that its polycrystal's moduli are only a rough guide."]}, "run_times": {"this_property": ["r²SCAN relaxation in a fixed cell for the elastic constants, 9 runs (22 atoms, 48 k-points): from 26 s (4 steps) to 73 s (7 steps) on 16 vCPUs (AMD EPYC), summing to 8.0 min."]}}